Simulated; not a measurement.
{"material": "P6₃/mmc PtSb(10-10) on P6₃/mmc WS₂(0001)", "family": "metals on semiconductors and insulators", "design": {"substrate": "WS2", "film": "PtSb", "fit": 1}, "method": "One abrupt interface between two stoichiometric slabs in vacuum, at 0 K, with the film strained to the substrate. Indices are on the axes of each space group's standard setting. Each crystal was relaxed beforehand in r²SCAN+rVV10 in VASP. The learned potential PET-MAD ranked its faces and endings, and with D3 chose the arrangement, and but for magnetic metals and some other magnets set the film's thinning and inner displacements and each slab's far face, which DFT holds as they are. r²SCAN+rVV10 in our DFT code (PAW, 480 eV, dipole correction) relaxed up to 6 Å on each side of the interface, and the same atoms of each slab alone, for up to three pairs of endings. The values are those of the pair with the highest work of separation less the cost of its two cuts, which is the potential's less what the bare slabs gain in DFT. Band edges are those of the unstrained bulk crystals in HSE06, plus any spin–orbit shift from r²SCAN in VASP, lined up by the atoms' potentials in each slab's middle, and followed to the interface along any field there.", "check_against_measurements": {"summary": "The barriers were compared with published measurements on 249 pairs, whatever face was measured and with a pair's two barriers related by its measured gap, and were 0.45 eV off for electrons and 0.53 for holes (root mean square), with the largest misses on wide gaps. Their differences between two substrates under one metal beat predicting none, though for electrons only narrowly without the gaps of over 5 eV, but those between two metals on one substrate didn't: they were 0.44 eV off against 0.38, though 70% of those measured at 0.2 eV or more had the right sign. The works were compared with those of 62 pairs, mostly from liquid drops on ceramics or glass and then raised by 28% (the median by which the solid metals' calculated surface energies exceed their liquids' measured surface tensions), and were 0.76 J/m² too high on average, most of all on nitrides, SiC and diamond, and their differences were worse than predicting none (1.04 against 0.54 J/m²). The dipole is unchecked. Where two metals' barriers were calculated to differ by 0.65 eV or more, the measured difference was typically a third of that, so a ranking of metals is the calculation's, and may not hold in real contacts. The 25 electron barriers that were calculated at 0.6 eV or less, with 1.5 eV or more for holes, were 0.5 eV too low on average. About a fifth of the library was added after this comparison: most of its magnets, ordered alloys and semimetals, every crystal of over 24 atoms, and those with Pr, Nd or a noble gas. Eleven electron barriers with those metals, seven of them Cr's, were then 0.77 eV off, or 0.43 without Cr on BN, which was 2.2 eV too low. Three more were stopped unfinished.", "properties": {"electron barrier": {"bar": "missed, with an error in a change of substrate of 0.63 eV, against a bar of 0.40 and 1.31 for predicting no change", "least_change_taken_as_resolved": "0.65 eV"}, "hole barrier": {"bar": "missed, with an error in a change of substrate of 0.80 eV, against a bar of 0.40 and 1.71 for predicting no change", "least_change_taken_as_resolved": "0.8 eV"}}, "failed": {"a barrier's change between two metals on one substrate": "an error of 0.44 eV, against a bar of 0.40 and 0.38 for predicting no change", "work of separation": "an error in a change of 1.04 J/m², against a bar of 0.45 and 0.54 for predicting no change"}}, "known_limit": "Against measurements of liquid metals on crystals with a gap, this method's works of separation did worse than predicting no change. They are those of ideal, clean faces, and can be many times the measured ones, above all on diamond, SiC and nitrides.", "warnings": ["Nothing tests how far the two crystals would react in time, or whether this interface could be grown. Other faces, endings or oxygen contents can give very different values."], "substrate": {"formula": "WS2", "space_group": "P6_3/mmc", "lattice_lengths_A": [3.167, 3.167, 12.419], "face": "(0001)", "cells_in_the_ending": 1, "outer_planes_before_relaxing": "S, W at 1.6 Å", "on_the_relaxed_bare_face": "each element's outermost atom lies at a depth of 0.0 Å for S and 1.6 Å for W", "hse06_gap_eV": 1.5, "r2scan_rvv10_gap_without_spin_orbit_coupling_eV": 1.11, "spin_orbit_coupling_included": true, "bare_ionisation_energy_eV": 5.46, "bare_electron_affinity_eV": 3.95}, "film": {"formula": "PtSb", "space_group": "P6_3/mmc", "lattice_lengths_A": [4.16, 4.16, 5.52], "face": "(10-10)", "cells_in_the_ending": 1, "outer_planes_before_relaxing": "Sb, Pt₂ at 1.2 Å, Sb at 2.4 Å", "on_the_relaxed_bare_face": "each element's outermost atom lies at a depth of 0.0 Å for Sb and 1.2 Å for Pt", "note": "The lattice lengths are the unstrained crystal's, and the bare levels the strained film's.", "bare_work_function_eV": 4.65}, "fit": "3 cells of PtSb(10-10) on 8 of WS₂(0001), with [0001] along [1-100], in 69.5 Å² and 144 atoms; the film is strained by +1.5% and −0.6% in the plane and −0.5% along its normal", "values": {"electron_barrier_eV": 0.73, "hole_barrier_eV": 0.77, "work_of_separation_J_per_m2": 0.33, "shortest_distance_across_A": 3.33, "interface_dipole_eV": -0.04}, "standard_errors": {}, "definitions": {"electron_barrier_eV": "The substrate's conduction edge less the Fermi level.", "hole_barrier_eV": "The Fermi level less the substrate's valence edge.", "work_of_separation_J_per_m2": "The energy to part the interface into two relaxed slabs, with the film still strained.", "shortest_distance_across_A": "The shortest distance between an atom of the substrate and one of the film.", "interface_dipole_eV": "How far joining raises the film's levels against the substrate's, from where a common vacuum level puts them."}, "search": ["the learned potential PET-MAD, with D3's dispersion, relaxed 32 placings, and has a work of separation of 0.46 J/m² for this one", "WS₂ ends, before relaxing and in one cell of its face, in S, W at 1.6 Å", "PtSb ends, before relaxing and in one cell of its face, in Sb, Pt₂ at 1.2 Å, Sb at 2.4 Å"], "other_endings": [], "bonding": "shortest distance across 3.33 Å (Sb–S, the film's atom first); contacts within 1.17 times their covalent radii and 0.7 Å of both atoms' shortest: none", "structure": {"cell_A": [[0.0, 5.486, 0.0], [-12.67, 0.0, 0.0], [0.0, 0.0, 50.4]], "symbols": "S W S S W S S W S S W S S W S S W S S W S S W S S W S S W S S W S S W S S W S S W S S W S S W S S W S S W S S W S S W S S W S S W S S W S S W S S W S S W S S W S S W S S W S S W S S W S S W S Sb Pt Pt Sb Sb Pt Pt Sb Sb Pt Pt Sb Sb Pt Pt Sb Sb Pt Pt Sb Sb Pt Pt Sb Sb Pt Pt Sb Sb Pt Pt Sb Sb Pt Pt Sb Sb Pt Pt Sb Sb Pt Pt Sb Sb Pt Pt Sb", "substrate_atoms": 96, "positions_from_the_learned_potential_A": [[-7.92, 0.91, 6.52], [-9.5, 1.83, 8.09], [-7.92, 0.91, 9.65], [-9.5, 1.83, 12.7], [-7.92, 0.91, 14.26], [-9.5, 1.83, 15.82], [-7.92, 0.91, 18.91], [-9.5, 1.83, 20.47], [-7.92, 0.91, 22.03], [-9.5, 1.84, 25.09], [-7.91, 0.92, 26.65], [-9.49, 1.83, 28.22], [-9.5, 3.66, 6.52], [-11.09, 4.57, 8.09], [-9.5, 3.66, 9.65], [-11.09, 4.57, 12.7], [-9.5, 3.66, 14.26], [-11.09, 4.57, 15.82], [-9.5, 3.66, 18.91], [-11.09, 4.57, 20.47], [-9.5, 3.66, 22.03], [-11.08, 4.58, 25.1], [-9.5, 3.66, 26.66], [-11.08, 4.59, 28.21], [-4.75, 0.91, 6.52], [-6.34, 1.83, 8.09], [-4.75, 0.91, 9.65], [-6.33, 1.83, 12.7], [-4.75, 0.91, 14.26], [-6.33, 1.83, 15.82], [-4.75, 0.91, 18.91], [-6.33, 1.83, 20.47], [-4.75, 0.91, 22.03], [-6.33, 1.83, 25.08], [-4.75, 0.91, 26.64], [-6.33, 1.82, 28.2], [-6.33, 3.66, 6.52], [-7.92, 4.57, 8.09], [-6.33, 3.66, 9.65], [-7.92, 4.57, 12.7], [-6.33, 3.66, 14.26], [-7.92, 4.57, 15.82], [-6.33, 3.66, 18.91], [-7.92, 4.57, 20.47], [-6.33, 3.66, 22.03], [-7.92, 4.57, 25.09], [-6.33, 3.65, 26.65], [-7.91, 4.58, 28.22], [-1.58, 0.91, 6.52], [-3.17, 1.83, 8.09], [-1.58, 0.91, 9.65], [-3.17, 1.83, 12.7], [-1.58, 0.91, 14.26], [-3.17, 1.83, 15.82], [-1.58, 0.91, 18.91], [-3.17, 1.83, 20.47], [-1.58, 0.91, 22.03], [-3.16, 1.83, 25.08], [-1.58, 0.92, 26.65], [-3.17, 1.82, 28.21], [-3.17, 3.66, 6.52], [-4.75, 4.57, 8.09], [-3.17, 3.66, 9.65], [-4.75, 4.57, 12.7], [-3.17, 3.66, 14.26], [-4.75, 4.57, 15.82], [-3.17, 3.66, 18.91], [-4.75, 4.57, 20.47], [-3.17, 3.66, 22.03], [-4.75, 4.56, 25.09], [-3.16, 3.66, 26.65], [-4.75, 4.57, 28.22], [-11.08, 0.91, 6.52], [-0.0, 1.83, 8.09], [-11.09, 0.91, 9.65], [-12.67, 1.83, 12.7], [-11.09, 0.91, 14.26], [-12.67, 1.83, 15.82], [-11.09, 0.91, 18.91], [-12.67, 1.83, 20.47], [-11.09, 0.91, 22.03], [-12.66, 1.84, 25.09], [-11.08, 0.93, 26.66], [-0.0, 1.84, 28.23], [-12.67, 3.66, 6.52], [-1.58, 4.57, 8.09], [-12.67, 3.66, 9.65], [-1.58, 4.57, 12.7], [-0.0, 3.66, 14.26], [-1.58, 4.57, 15.82], [-0.0, 3.66, 18.91], [-1.58, 4.57, 20.47], [-0.0, 3.66, 22.03], [-1.58, 4.57, 25.09], [-12.67, 3.66, 26.66], [-1.58, 4.58, 28.21], [-4.61, 0.42, 43.88], [-6.73, 4.54, 42.69], [-6.73, 1.78, 42.69], [-8.84, 3.16, 41.67], [-6.73, 0.42, 40.36], [-8.84, 4.53, 39.22], [-8.84, 1.79, 39.22], [-6.73, 3.16, 38.05], [-4.62, 0.42, 36.83], [-6.73, 4.54, 35.67], [-6.73, 1.78, 35.66], [-8.84, 3.16, 34.54], [-6.73, 0.4, 33.21], [-4.61, 4.53, 32.19], [-4.62, 1.79, 32.2], [-6.73, 3.17, 31.06], [-8.84, 0.42, 43.88], [-10.95, 4.54, 42.69], [-10.95, 1.78, 42.69], [-0.39, 3.16, 41.67], [-10.95, 0.42, 40.36], [-0.39, 4.53, 39.22], [-0.39, 1.79, 39.22], [-10.95, 3.16, 38.05], [-8.84, 0.42, 36.83], [-10.95, 4.54, 35.67], [-10.95, 1.79, 35.67], [-0.39, 3.16, 34.54], [-10.95, 0.43, 33.22], [-8.87, 4.52, 32.2], [-8.83, 1.79, 32.2], [-10.95, 3.15, 31.04], [-0.39, 0.42, 43.88], [-2.51, 4.54, 42.69], [-2.5, 1.78, 42.69], [-4.62, 3.16, 41.67], [-2.5, 0.42, 40.36], [-4.62, 4.53, 39.22], [-4.61, 1.79, 39.22], [-2.5, 3.16, 38.05], [-0.39, 0.42, 36.83], [-2.51, 4.54, 35.67], [-2.5, 1.79, 35.66], [-4.62, 3.16, 34.54], [-2.5, 0.41, 33.22], [-0.38, 4.52, 32.2], [-0.41, 1.79, 32.2], [-2.5, 3.17, 31.06]], "relaxed_positions_A": [[-7.92, 0.91, 6.52], [-9.5, 1.83, 8.09], [-7.92, 0.91, 9.65], [-9.5, 1.83, 12.7], [-7.92, 0.91, 14.26], [-9.5, 1.83, 15.82], [-7.92, 0.91, 18.91], [-9.5, 1.83, 20.47], [-7.92, 0.91, 22.03], [-9.5, 1.85, 25.07], [-7.92, 0.92, 26.63], [-9.5, 1.84, 28.2], [-9.5, 3.66, 6.52], [-11.09, 4.57, 8.09], [-9.5, 3.66, 9.65], [-11.09, 4.57, 12.7], [-9.5, 3.66, 14.26], [-11.09, 4.57, 15.82], [-9.5, 3.66, 18.91], [-11.09, 4.57, 20.47], [-9.5, 3.66, 22.03], [-11.08, 4.59, 25.07], [-9.5, 3.67, 26.63], [-11.09, 4.6, 28.19], [-4.75, 0.91, 6.52], [-6.34, 1.83, 8.09], [-4.75, 0.91, 9.65], [-6.33, 1.83, 12.7], [-4.75, 0.91, 14.26], [-6.33, 1.83, 15.82], [-4.75, 0.91, 18.91], [-6.33, 1.83, 20.47], [-4.75, 0.91, 22.03], [-6.33, 1.84, 25.06], [-4.75, 0.92, 26.62], [-6.33, 1.83, 28.18], [-6.33, 3.66, 6.52], [-7.92, 4.57, 8.09], [-6.33, 3.66, 9.65], [-7.92, 4.57, 12.7], [-6.33, 3.66, 14.26], [-7.92, 4.57, 15.82], [-6.33, 3.66, 18.91], [-7.92, 4.57, 20.47], [-6.33, 3.66, 22.03], [-7.92, 4.58, 25.07], [-6.33, 3.66, 26.63], [-7.92, 4.59, 28.2], [-1.58, 0.91, 6.52], [-3.17, 1.83, 8.09], [-1.58, 0.91, 9.65], [-3.17, 1.83, 12.7], [-1.58, 0.91, 14.26], [-3.17, 1.83, 15.82], [-1.58, 0.91, 18.91], [-3.17, 1.83, 20.47], [-1.58, 0.91, 22.03], [-3.17, 1.84, 25.06], [-1.58, 0.93, 26.63], [-3.17, 1.83, 28.19], [-3.17, 3.66, 6.52], [-4.75, 4.57, 8.09], [-3.17, 3.66, 9.65], [-4.75, 4.57, 12.7], [-3.17, 3.66, 14.26], [-4.75, 4.57, 15.82], [-3.17, 3.66, 18.91], [-4.75, 4.57, 20.47], [-3.17, 3.66, 22.03], [-4.75, 4.57, 25.07], [-3.17, 3.67, 26.63], [-4.75, 4.58, 28.2], [-11.08, 0.91, 6.52], [-0.0, 1.83, 8.09], [-11.09, 0.91, 9.65], [-12.67, 1.83, 12.7], [-11.09, 0.91, 14.26], [-12.67, 1.83, 15.82], [-11.09, 0.91, 18.91], [-12.67, 1.83, 20.47], [-11.09, 0.91, 22.03], [-12.67, 1.85, 25.07], [-11.08, 0.94, 26.63], [-0.0, 1.84, 28.2], [-12.67, 3.66, 6.52], [-1.58, 4.57, 8.09], [-12.67, 3.66, 9.65], [-1.58, 4.57, 12.7], [0.0, 3.66, 14.26], [-1.58, 4.57, 15.82], [0.0, 3.66, 18.91], [-1.58, 4.57, 20.47], [0.0, 3.66, 22.03], [-1.58, 4.58, 25.07], [-12.67, 3.67, 26.63], [-1.58, 4.59, 28.19], [-4.62, 0.41, 44.02], [-6.73, 4.53, 42.83], [-6.73, 1.77, 42.83], [-8.84, 3.15, 41.81], [-6.73, 0.41, 40.51], [-8.84, 4.52, 39.36], [-8.84, 1.78, 39.36], [-6.73, 3.15, 38.2], [-4.62, 0.41, 36.97], [-6.73, 4.52, 35.81], [-6.73, 1.77, 35.8], [-8.84, 3.15, 34.67], [-6.73, 0.39, 33.34], [-4.61, 4.51, 32.34], [-4.62, 1.77, 32.36], [-6.73, 3.15, 31.22], [-8.84, 0.41, 44.02], [-10.96, 4.53, 42.83], [-10.95, 1.77, 42.83], [-0.39, 3.15, 41.81], [-10.95, 0.41, 40.51], [-0.4, 4.52, 39.36], [-0.39, 1.78, 39.36], [-10.95, 3.15, 38.2], [-8.84, 0.41, 36.97], [-10.95, 4.53, 35.8], [-10.95, 1.78, 35.81], [-0.39, 3.15, 34.67], [-10.95, 0.41, 33.34], [-8.85, 4.51, 32.35], [-8.83, 1.77, 32.35], [-10.95, 3.13, 31.21], [-0.39, 0.41, 44.02], [-2.51, 4.53, 42.83], [-2.51, 1.77, 42.83], [-4.62, 3.15, 41.81], [-2.51, 0.41, 40.51], [-4.62, 4.52, 39.36], [-4.62, 1.78, 39.36], [-2.51, 3.15, 38.2], [-0.39, 0.41, 36.97], [-2.51, 4.53, 35.81], [-2.5, 1.77, 35.8], [-4.62, 3.15, 34.67], [-2.51, 0.4, 33.34], [-0.39, 4.51, 32.35], [-0.4, 1.77, 32.35], [-2.51, 3.14, 31.22]], "largest_force_eV_per_A": 0.022}, "run_times": ["structure search with the learned potential PET-MAD and D3 (144 atoms): 181 s on 16 vCPUs (AMD EPYC).", "r²SCAN+rVV10 potentials and edges of a bulk crystal in our DFT code (6 atoms): 7 s on 16 vCPUs (AMD EPYC).", "HSE06 band edges of a bulk crystal in our DFT code (6 atoms): 10 s on 16 vCPUs (AMD EPYC).", "r²SCAN+rVV10 relaxation of a slab in our DFT code, 3 runs (48 to 144 atoms): 43 to 678 s each on 16 vCPUs (AMD EPYC, Intel Xeon).", "r²SCAN+rVV10 single point of a slab in our DFT code (144 atoms): 411 s on 60 vCPUs (Intel Xeon).", "r²SCAN+rVV10 single point of a slab in our DFT code, 2 runs (48 to 96 atoms): 40 to 82 s each on 16 vCPUs (AMD EPYC)."]}